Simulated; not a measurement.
{"material": "amorphous Si₁₁Ga₅Te₈₄", "family": "chalcogenide glasses", "design": {"Ge": 0, "As": 0, "Sb": 0, "Si": 11, "Ga": 5, "chalcogens": {"Te": 100}}, "nominal_atomic_percent": {"Si": 11, "Ga": 5, "Te": 84.0}, "method": "One small cell of this glass, which a learned potential quenched from the melt. r²SCAN-D3 in the DFT code relaxed the atoms without spin, in a cell whose volume the potential had set, and HSE06 was run on the result. A gap lies between a cell's highest filled and lowest empty levels at Γ. The gap without tail states leaves about four orbitals per hundred atoms out of each band. The formation energy is from the elements' crystals, with no correction. The quench is many orders of magnitude faster than any real melt's, and the glass has no hydrogen or pores, so a deposited film may be denser or lighter. This composition may crystallise or unmix when it is really melted. In tests r²SCAN-D3 lowered the potential's resting cells by 20 to 75 meV/atom, so the potential's structures are approximate.", "check_against_measurements": "None of these values has been checked against measurements.", "atoms_in_the_cell": {"Ga": 4, "Si": 9, "Te": 68}, "shows_crystalline_order": false, "formation_energy_ev_per_atom": 0.039, "r2scan_gap_ev": 0.153, "r2scan_gap_without_tail_states_ev": 0.828, "hse06_gap_ev": 0.234, "hse06_gap_without_tail_states_ev": 1.142, "relaxation": {"converged": true, "steps": 16, "energy_change_ev": -3.034, "largest_force_left_ev_per_angstrom": 0.041}, "structure_from_the_learned_potential": {"cubic_cell_side_angstrom": 14.29, "positions_angstrom": {"Ga": [[8.894, 2.305, 13.042], [2.821, 1.833, 9.631], [0.821, 4.79, 5.396], [9.819, 13.139, 13.193]], "Si": [[10.771, 13.468, 6.153], [5.267, 1.193, 6.719], [12.983, 10.61, 6.883], [10.032, 10.865, 1.123], [5.287, 11.8, 6.886], [5.364, 8.62, 7.178], [7.418, 4.849, 0.688], [10.722, 12.93, 8.441], [7.411, 12.724, 7.321]], "Te": [[3.656, 6.758, 7.145], [7.068, 0.669, 8.423], [1.539, 10.681, 3.193], [13.569, 11.982, 14.129], [2.475, 9.394, 0.816], [6.191, 5.763, 2.661], [11.597, 5.946, 10.402], [0.75, 5.129, 8.013], [0.546, 2.302, 4.639], [6.067, 11.14, 1.14], [8.585, 2.743, 1.331], [3.61, 13.603, 6.343], [4.598, 10.39, 8.84], [3.148, 2.241, 2.179], [0.397, 7.155, 2.117], [5.921, 13.535, 2.587], [1.987, 13.364, 2.593], [11.51, 2.721, 12.871], [8.462, 9.62, 2.641], [9.646, 4.559, 8.976], [12.664, 12.287, 4.991], [1.43, 10.563, 10.771], [4.019, 14.191, 10.903], [7.081, 4.257, 6.185], [10.821, 8.525, 9.76], [7.685, 0.064, 12.486], [11.075, 5.199, 6.43], [0.298, 4.686, 0.778], [10.941, 1.718, 6.163], [4.152, 3.15, 7.81], [13.388, 3.127, 8.983], [9.957, 13.351, 1.513], [0.649, 6.69, 11.878], [3.035, 5.972, 4.542], [10.737, 8.11, 3.414], [0.935, 1.941, 13.185], [3.275, 7.437, 12.592], [12.015, 13.907, 11.902], [9.607, 10.547, 12.955], [0.892, 8.423, 8.951], [12.227, 2.225, 3.76], [6.592, 8.145, 13.494], [12.89, 11.839, 9.095], [11.324, 8.684, 6.994], [12.3, 9.932, 1.679], [0.982, 9.668, 6.445], [8.769, 11.438, 9.034], [6.911, 7.677, 10.572], [6.365, 2.059, 4.612], [5.605, 4.183, 13.298], [8.969, 5.633, 4.565], [5.401, 10.022, 5.085], [3.665, 4.93, 1.401], [7.656, 3.861, 11.308], [11.807, 4.977, 0.188], [13.894, 9.295, 12.439], [1.626, 13.59, 12.181], [2.363, 3.615, 11.544], [13.174, 6.211, 4.328], [8.918, 6.645, 13.998], [4.993, 0.927, 0.585], [4.491, 6.313, 10.277], [13.795, 14.138, 1.645], [3.834, 11.404, 13.714], [8.584, 12.851, 5.073], [0.636, 0.925, 8.501], [7.552, 7.548, 7.704], [10.629, 0.818, 9.723]]}}, "structure_relaxed_by_dft": {"cubic_cell_side_angstrom": 14.29, "positions_angstrom": {"Ga": [[8.843, 2.425, 12.788], [2.99, 2.046, 9.154], [1.0, 4.957, 5.516], [9.699, 13.133, 13.275]], "Si": [[10.66, 13.331, 6.185], [5.364, 1.365, 6.491], [12.831, 10.562, 7.151], [10.09, 10.798, 1.284], [5.145, 11.854, 6.888], [5.193, 8.73, 7.315], [7.551, 4.952, 0.685], [10.528, 12.991, 8.54], [7.255, 12.727, 7.423]], "Te": [[3.308, 7.018, 7.294], [6.749, 0.704, 8.504], [2.434, 11.415, 3.192], [13.35, 11.926, 13.852], [2.724, 9.465, 1.217], [6.358, 5.866, 2.709], [11.449, 5.991, 10.637], [0.628, 5.193, 8.14], [1.104, 2.312, 5.21], [6.434, 11.549, 0.684], [8.64, 2.75, 1.159], [3.808, 13.739, 5.863], [4.508, 10.565, 8.957], [3.552, 2.307, 2.11], [0.105, 6.405, 1.705], [5.683, 13.757, 2.109], [1.916, 13.668, 1.742], [11.428, 2.954, 12.485], [8.502, 9.542, 2.805], [9.703, 4.81, 8.801], [12.639, 12.141, 5.191], [0.784, 10.293, 11.387], [4.055, 14.131, 10.065], [7.12, 4.603, 6.328], [10.857, 8.618, 9.935], [7.661, 0.122, 12.326], [11.303, 4.958, 6.456], [0.251, 3.75, 1.008], [10.801, 1.53, 5.73], [4.036, 3.362, 7.208], [13.229, 3.053, 8.763], [9.943, 13.322, 1.62], [0.59, 6.288, 11.877], [3.135, 6.266, 4.649], [10.828, 8.342, 3.783], [0.994, 1.782, 12.601], [3.076, 7.098, 12.883], [11.953, 13.859, 12.058], [9.555, 10.525, 13.136], [0.805, 8.399, 9.295], [12.891, 1.95, 3.989], [6.654, 8.051, 13.776], [12.613, 11.848, 9.352], [11.031, 8.785, 7.138], [12.324, 9.759, 1.809], [0.964, 10.002, 7.031], [8.543, 11.557, 9.22], [6.949, 7.95, 10.912], [6.851, 2.216, 4.697], [5.7, 4.421, 13.25], [9.154, 5.581, 4.724], [5.216, 10.032, 5.147], [3.979, 4.993, 1.587], [7.482, 3.957, 11.165], [11.689, 3.447, 0.894], [13.645, 8.537, 12.998], [1.314, 13.886, 10.919], [2.69, 3.536, 11.285], [13.34, 6.22, 4.269], [9.085, 6.715, 14.129], [5.269, 1.256, 0.002], [4.452, 6.757, 10.419], [13.397, 13.832, 1.605], [4.099, 10.923, 13.635], [8.441, 12.619, 5.229], [0.676, 0.965, 8.232], [7.293, 7.537, 7.877], [10.657, 0.941, 9.668]]}}, "run_times": ["a learned potential's quench at 0.5 K/ps in LAMMPS, 4 melts to a run, 4 runs (400 atoms): 5,116 to 5,162 s each on 4 vCPUs (AMD EPYC).", "a learned potential's quench of 6 small cells in LAMMPS (81 atoms): 170 s on 4 vCPUs (AMD EPYC).", "r²SCAN-D3 relaxation, 6 runs (81 atoms): 327 to 973 s each on 16 vCPUs (AMD EPYC, Intel Xeon).", "r²SCAN-D3 single point, 6 runs (81 atoms): 10 to 16 s each on 16 vCPUs (AMD EPYC).", "HSE06 single point, 6 runs (81 atoms): 29 to 43 s each on 16 vCPUs (AMD EPYC)."]}